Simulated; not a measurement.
{"series": "Pairs of an interstitial H with a defect on a site of N in wurtzite GaN, at the charge -1", "what_changes": "the partner", "about": "These values are gathered from the members' own records, and the series may have further members that aren't given here. A pair of members is compared in the methods that have both. The methods disagree on it if two put it in opposite orders, each by more than any stated margin, and it's otherwise too close to tell if one is within that margin. Signs are counted likewise. A percentage is null where the mean size is within the margin. Agreement between methods doesn't show that they're right.", "quantities": [{"quantity": "the relaxation volume with the Fermi level tied to the valence band's edge, in Å³", "methods_and_checks": ["Plane-wave PAW DFT, from supercells' stresses, with each method on its own lattice. Against measurements, and as a share of their mean size, HSE06 missed the volumes of 12 dopants in Si, Ge, GaAs and diamond by 20% on average, the pressure shifts of 16 levels in Si, Ge, GaAs and InP by 19%, and the traceless dipoles of 6 defects in Si and diamond by 26%, with every clear sign right. Most of those levels' shifts are largely the band's own. No other host was checked, and so no oxide or nitride."], "members": [{"member": "As on a site of N", "HSE06": 21.3, "DD-r²SCAN": 20.9, "r²SCAN": 21.1}, {"member": "P on a site of N", "HSE06": 18.4, "DD-r²SCAN": 18.2, "r²SCAN": 18.2}], "agreement": {"margin": 0.7, "all methods": {"on_each_member's_sign": {"agree": 2, "disagree": 0}, "on_each_pair's_order": {"agree": 1, "disagree": 0}}, "DD-r²SCAN against HSE06": {"on_each_member's_sign": {"agree": 2, "disagree": 0}, "on_each_pair's_order": {"agree": 1, "disagree": 0}, "mean_difference": -0.3, "mean_absolute_difference_as_percent_of_the_mean_size": 1.5, "mean_absolute_difference_in_changes_between_members_as_percent_of_their_mean_size": 6.9}, "r²SCAN against HSE06": {"on_each_member's_sign": {"agree": 2, "disagree": 0}, "on_each_pair's_order": {"agree": 1, "disagree": 0}, "mean_difference": -0.2, "mean_absolute_difference_as_percent_of_the_mean_size": 1.0, "mean_absolute_difference_in_changes_between_members_as_percent_of_their_mean_size": 0.0}}}]}